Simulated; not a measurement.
{"material": "amorphous Al₄₈Si₄₇Sr₅ oxynitride with 23% N", "family": "silicate, aluminate and oxynitride glasses", "design": {"Al": 48, "Mg": 0, "Sr": 5, "La": 0, "Y": 0, "Sc": 0, "Ta": 0, "Ti": 0, "nitrogen": 23}, "nominal_atomic_percent": {"Al": 18.95, "Si": 18.55, "Sr": 1.97, "O": 46.61, "N": 13.92}, "method": "One small cell of this glass, which a learned potential quenched from the melt. r²SCAN in the DFT code relaxed the atoms without spin, in a cell whose volume the potential had set, and HSE06 was run on the result. A gap lies between a cell's highest filled and lowest empty levels at Γ, so tail and defect states count. The formation energy is from the elements' crystals and O₂ and N₂ molecules, with no correction. The quench is many orders of magnitude faster than any real melt's, and the glass has no hydrogen or pores, so a deposited film may be denser or lighter. This composition may crystallise, unmix or lose nitrogen when it is really melted.", "check_against_measurements": "None of these values has been checked against measurements.", "atoms_in_the_cell": {"Al": 15, "N": 11, "O": 38, "Si": 15, "Sr": 2}, "shows_crystalline_order": false, "formation_energy_ev_per_atom": -2.572, "r2scan_gap_ev": 3.998, "hse06_gap_ev": 4.951, "relaxation": {"converged": true, "steps": 8, "energy_change_ev": -0.074, "largest_force_left_ev_per_angstrom": 0.026}, "structure_from_the_learned_potential": {"cubic_cell_side_angstrom": 10.073, "positions_angstrom": {"Al": [[3.682, 8.044, 2.67], [3.73, 4.288, 6.344], [0.343, 0.594, 6.029], [8.464, 0.504, 8.139], [5.823, 8.586, 7.914], [4.343, 0.556, 0.046], [5.8, 2.421, 8.037], [8.339, 2.913, 6.883], [1.331, 7.003, 9.343], [5.73, 8.536, 0.999], [7.943, 5.339, 5.485], [4.833, 7.2, 5.311], [0.779, 5.097, 6.675], [8.321, 2.971, 0.029], [2.805, 3.386, 2.8]], "N": [[9.483, 4.047, 5.789], [7.786, 5.11, 7.455], [1.749, 4.207, 4.09], [4.888, 10.002, 1.825], [9.363, 2.668, 3.178], [7.085, 2.964, 1.432], [7.709, 2.241, 8.527], [4.848, 8.725, 6.35], [6.484, 1.697, 3.811], [4.91, 2.261, 9.714], [1.016, 6.496, 5.485]], "O": [[2.187, 4.128, 7.137], [2.304, 8.929, 2.012], [4.481, 2.579, 2.373], [6.124, 5.997, 5.826], [2.723, 0.604, 9.33], [5.043, 4.318, 7.617], [5.216, 4.773, 0.594], [0.099, 7.817, 3.21], [4.155, 0.627, 4.469], [9.876, 2.267, 0.498], [8.809, 4.652, 9.94], [8.432, 7.186, 9.122], [5.261, 9.225, 9.472], [2.735, 6.046, 9.705], [4.476, 3.431, 4.974], [0.452, 0.529, 7.852], [8.758, 1.237, 6.334], [2.982, 4.596, 1.569], [8.767, 9.804, 9.692], [3.572, 5.879, 5.502], [1.805, 2.146, 2.087], [5.723, 6.855, 8.312], [2.524, 0.086, 6.615], [4.489, 7.179, 1.244], [0.318, 5.846, 8.291], [9.934, 9.082, 5.432], [7.42, 8.176, 1.229], [1.77, 8.348, 8.43], [2.709, 6.697, 3.239], [7.333, 9.359, 7.498], [6.657, 2.904, 6.309], [0.0, 0.139, 2.151], [5.06, 7.918, 3.761], [8.482, 6.926, 4.967], [0.191, 7.901, 0.658], [4.806, 1.293, 7.042], [1.011, 1.826, 5.037], [7.133, 4.081, 4.126]], "Si": [[4.117, 0.163, 6.094], [9.985, 7.572, 4.82], [5.454, 3.167, 0.942], [1.916, 9.901, 8.158], [4.991, 1.047, 3.089], [0.731, 8.755, 2.074], [0.361, 3.22, 4.533], [3.865, 5.703, 0.761], [6.004, 3.0, 4.864], [8.758, 5.671, 8.733], [2.198, 5.838, 4.467], [8.623, 8.333, 0.162], [0.234, 1.762, 1.983], [7.656, 2.81, 3.002], [6.129, 5.579, 7.459]], "Sr": [[7.359, 9.416, 5.108], [2.053, 3.137, 9.546]]}}, "structure_relaxed_by_dft": {"cubic_cell_side_angstrom": 10.073, "positions_angstrom": {"Al": [[3.671, 8.052, 2.661], [3.723, 4.303, 6.332], [0.355, 0.6, 6.046], [8.438, 0.499, 8.129], [5.827, 8.575, 7.907], [4.369, 0.529, 0.038], [5.806, 2.406, 8.026], [8.345, 2.91, 6.887], [1.33, 7.01, 9.334], [5.748, 8.519, 1.016], [7.954, 5.363, 5.497], [4.824, 7.208, 5.296], [0.79, 5.108, 6.674], [8.318, 2.971, 0.037], [2.795, 3.382, 2.806]], "N": [[9.492, 4.05, 5.797], [7.783, 5.113, 7.454], [1.752, 4.206, 4.104], [4.882, 9.991, 1.822], [9.358, 2.667, 3.189], [7.077, 2.963, 1.434], [7.712, 2.244, 8.537], [4.855, 8.724, 6.344], [6.472, 1.7, 3.805], [4.91, 2.248, 9.711], [1.027, 6.5, 5.482]], "O": [[2.188, 4.127, 7.146], [2.301, 8.932, 1.982], [4.461, 2.564, 2.355], [6.133, 6.011, 5.813], [2.756, 0.577, 9.313], [5.043, 4.325, 7.597], [5.193, 4.757, 0.596], [0.121, 7.829, 3.233], [4.145, 0.625, 4.458], [9.866, 2.258, 0.514], [8.792, 4.652, 9.947], [8.42, 7.194, 9.122], [5.304, 9.212, 9.48], [2.728, 6.055, 9.72], [4.485, 3.436, 4.972], [0.482, 0.561, 7.868], [8.767, 1.234, 6.351], [2.959, 4.598, 1.586], [8.731, 9.802, 9.683], [3.57, 5.878, 5.464], [1.793, 2.14, 2.096], [5.729, 6.844, 8.306], [2.525, 0.083, 6.6], [4.484, 7.169, 1.251], [0.308, 5.839, 8.293], [9.947, 9.089, 5.456], [7.438, 8.182, 1.253], [1.762, 8.346, 8.406], [2.672, 6.715, 3.218], [7.319, 9.365, 7.467], [6.662, 2.897, 6.319], [10.071, 0.141, 2.164], [5.04, 7.925, 3.749], [8.491, 6.955, 4.993], [0.179, 7.919, 0.664], [4.808, 1.288, 7.035], [1.02, 1.837, 5.053], [7.148, 4.068, 4.134]], "Si": [[4.122, 0.156, 6.089], [9.994, 7.59, 4.839], [5.443, 3.155, 0.947], [1.923, 9.899, 8.145], [4.98, 1.036, 3.083], [0.734, 8.76, 2.076], [0.365, 3.22, 4.545], [3.847, 5.697, 0.781], [6.013, 2.996, 4.869], [8.748, 5.67, 8.738], [2.187, 5.847, 4.441], [8.622, 8.339, 0.168], [0.226, 1.758, 1.99], [7.652, 2.827, 3.003], [6.133, 5.582, 7.442]], "Sr": [[7.367, 9.423, 5.09], [2.099, 3.087, 9.546]]}}, "run_times": ["a learned potential's quench at 7 K/ps in LAMMPS, 4 melts to a run, 4 runs (398 to 403 atoms): 3,564 to 4,598 s each on 4 vCPUs (AMD EPYC, Intel Xeon).", "a learned potential's quench of 6 small cells in LAMMPS (81 atoms): 283 s on 4 vCPUs (AMD EPYC).", "r²SCAN relaxation, 6 runs (78 to 81 atoms): 17 to 56 s each on 16 vCPUs (AMD EPYC, Intel Xeon).", "r²SCAN single point, 6 runs (78 to 81 atoms): 6 to 8 s each on 16 vCPUs (AMD EPYC).", "HSE06 single point, 6 runs (78 to 81 atoms): 11 to 19 s each on 16 vCPUs (AMD EPYC)."]}